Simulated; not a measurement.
{"film": "amorphous In–Ga–Zn oxide (In:Ga:Zn = 1:2:1)", "defect": "one added Cl", "series": "Added Cl atoms in amorphous In–Ga–Zn oxide (In:Ga:Zn = 1:2:1), from site to site", "method": "Plane-wave PAW DFT in our DFT code, at the one k-point (¼, ¼, ¼) and at the film's own fixed lattice. r²SCAN found the structures, with the middle of a smooth cutoff at 330 eV in the searches and then at 540 eV. HSE06, DD-PBE0 and HISS are single points at those structures, at 510 eV. DD-PBE0 has 1/ε∞ = 0.287 of exact exchange, by the film's calculated ε∞, and HISS is a double range-separated hybrid. An even number of electrons was relaxed without spin, and then tested for a lower magnetic state in r²SCAN, but not in the hybrids. \"HSE06, relaxed\" is no single point, but has each structure converged again in HSE06. At each charge DFT relaxed starting structures about the site. Where a first round of those gave a form of the wanted sort, with an even number of electrons, a learned potential proposed more. The lowest form of that sort was taken, which needn't be the lowest in the cell. Where hops were searched, it then settled, step by step, into any lower minimum that it reaches with its charge kept, either over less than 0.2 eV or, if that minimum is no hop away, by a way no higher than its lowest hop. The film wasn't annealed about it. Only the ion Cl⁻ was searched, between the film's atoms or in the place of an O that it pushes out. The first starts lay within about 3.5 Å of the chosen O, and were followed wherever they relaxed to. A hop moves the defect by over 1.5 Å, or changes which anions are bonded to each other. It keeps its charge all the way, and in r²SCAN has a barrier back of at least 0.15 eV. Ways on which the charge leaves for a band weren't aimed at, and don't count. A move of under 2.5 Å counts only if the ion both loses a metal and gains one. Changing places with an O was hardly searched. A hop may only cross the void that it's in, and leaving that can take several times as much, so the lowest doesn't show how mobile it is. A hop's barrier is r²SCAN's highest saddle over the start, with no zero-point energy or correction for images. Where it has several, those within 0.1 eV of that one were tested too, and some lower ones, as where its prefactor is large. Its rate adds the waiting time over any of them that lengthens the wait by a quarter or more in some method. An untested one may still be the slowest. A rate is along that one way, and counts no time in any minimum but the start. A hop's end may fall further. A single hop may be undone, so these aren't the activation energies of diffusion. Climbing-image nudged elastic bands (NEBs) ran towards the likeliest neighbouring minima. A saddle was sought at each hump, and any that converged was relaxed down both sides, until saddles, or NEBs with no hump, joined the two ends, or a few rounds had run. The lowest hops found are given, with each sort of end in turn. Rates are from harmonic transition-state theory with quantum modes and no thermal expansion, times Skodje and Truhlar's tunnelling factor for a parabolic barrier. A prefactor is one saddle's rate divided by exp(−barrier/kT), so it includes the zero-point energy, which the barrier leaves out. Every method's rate has r²SCAN's prefactor, in which any other mode within 15 cm⁻¹ of zero counts as 15. The modes are the whole cell's, at the lower cutoff. Structures and charges are r²SCAN's. A way that was still unjoined after a few rounds of NEBs was dropped, unless those put it under every joined hop, in which case more were run. In, Ga and Zn count as bonded to O, F or N within 2.65, 2.35 and 2.5 Å, and to Cl within 0.35 more. Two anions are bonded within 2.1 Å, or 2.3 with Cl. A metal's count of O leaves out an added O₂. Its bond to O is broken or made if it passes that length by 0.15 Å on both sides.", "film's_making": "The film is modelled by 8 cubic, periodic and stoichiometric cells of 171 atoms, with no surface and no hydrogen of their own. A learned potential cooled each from a melt, at 10 K/ps from 1,900 to 700 K, at no pressure. r²SCAN relaxed the cells to zero pressure, though a cube keeps a shear stress of about 1 GPa, and aged them: it put a vacancy (neutral, and +2) or a proton at each O, or a hydride beside each metal atom, relaxed, undid that and relaxed again, and kept any form that was over 0.04 eV lower with no O–O or metal–metal bond. A wider search can still find lower ones. A sputtered or ALD film isn't made so, and its structure may differ.", "known_errors": "At 14 sites of seven such defects in two compositions, r²SCAN's search was repeated with about twice the starts and paths. Two, of F and Cl in an O's place, found lower starts and hadn't ended. Of the others' 14 lowest barriers, eight stayed within 0.05 eV, and six fell, by 3 to 23%, so a lower hop is often missed. Converged again in cells four times as large, in r²SCAN at the lower cutoff, 13 barriers moved by 0.06 eV (root mean square; 4% of their mean), and one of them by about 20%. Another, which moves 26 atoms, didn't converge there. At the same structures, 94 r²SCAN barriers, none of them O₂'s, differed in VASP by 0.05 eV (root mean square; 4% of their mean), and the oxide ion's by 9%. Against the RPA at the same structures, 131 barriers of F, Cl, N₂ and the oxide ion differed by 8% in r²SCAN, 4% in HSE06, 5% in DD-PBE0 and 14% in HISS (root mean squares, over their mean of 1.3 eV). These defects' prefactors weren't tested, and nor was the harmonic approximation.", "lab_check": "We know of no measured barrier or rate that is surely this defect's, so these values are unchecked.", "cell": {"atoms": "In18 Ga36 Zn18 O99", "side_Å": 13.02, "film's_density_g/cm³": 5.66}, "site": "cell 6, site 161, an O that was chosen at random, apart from its cell's others", "charges": [{"charge": "−1", "start": {"it_is": "a chloride ion", "its_anions": [{"atom": "Cl", "its_metals_(and_how_many_O_each_has)": "Zn at 2.31 Å (4 O), In at 2.96 Å (5 O), In at 2.99 Å (6 O)", "Bader_charge_e": -0.7}]}, "search": "21 relaxations at neighbouring places, 42 NEBs and 5 saddles, some of which may be the same", "hops": [{"hop": "Cl moves to another place", "its_move_Å": 3.01, "its_metals": {"kept": "none", "lost": "In2Zn", "gained": "Ga2"}, "saddles_on_the_way": 2, "film's_change": {"furthest_move": "Cl by 3.01 Å", "move_over_0.5_Å": "1 Cl, 5 O, 2 Ga and 1 Zn", "bonds_broken": "1 In–O, 4 Ga–O and 3 Zn–O", "bonds_made": "2 In–O, 4 Ga–O and 4 Zn–O"}, "saddle": {"its_unstable_mode_moves_most": "Cl", "its_anions": [{"atom": "Cl", "its_metals_(and_how_many_O_each_has)": "Ga at 2.46 Å (4 O), In at 2.51 Å (5 O), Zn at 2.57 Å (4 O)", "Bader_charge_e": -0.69}], "atoms_within_3.5_Å_of_the_moving_Cl_xyz": "Cl 0.00 0.00 0.00; Ga -2.08 0.26 -1.29; In 2.21 -0.64 1.00; Zn 0.26 -1.98 -1.62; O -2.38 1.15 0.46; O -1.18 -0.94 -2.36; O 1.97 1.42 1.48; O 1.69 -2.39 -0.15; Zn 0.40 1.80 2.40; Ga -2.49 0.01 2.02; Ga -1.52 2.82 -0.18; O 1.21 -1.36 2.81; O -2.05 2.05 -1.87; O -1.17 0.88 3.18", "imaginary_wavenumber_cm⁻¹": 94}, "end": {"it_is": "a chloride ion", "its_anions": [{"atom": "Cl", "its_metals_(and_how_many_O_each_has)": "Ga at 2.29 Å (3 O), Ga at 2.40 Å (4 O)", "Bader_charge_e": -0.64}]}, "end_over_the_start_eV": {"r²SCAN": 1.68, "HSE06": 1.78, "DD-PBE0": 1.81, "HISS": 1.99, "HSE06, relaxed": 1.79}, "barrier_eV": {"r²SCAN": 2.83, "HSE06": 2.91, "DD-PBE0": 2.95, "HISS": 3.17, "HSE06, relaxed": 2.92}, "barrier's_range_across_methods": {"eV": 0.34, "percent_of_their_mean": 11}, "zero-point_change_eV": -0.02, "rates": {"100 °C": {"prefactor_THz": 4.7, "log10_of_the_rate_per_second": {"r²SCAN": -25.6, "HSE06": -26.6, "DD-PBE0": -27.2, "HISS": -30.1, "HSE06, relaxed": -26.7}, "range_in_decades": 4.6}, "250 °C": {"prefactor_THz": 4.1, "log10_of_the_rate_per_second": {"r²SCAN": -14.7, "HSE06": -15.4, "DD-PBE0": -15.8, "HISS": -17.9, "HSE06, relaxed": -15.5}, "range_in_decades": 3.3}, "400 °C": {"prefactor_THz": 3.9, "log10_of_the_rate_per_second": {"r²SCAN": -8.6, "HSE06": -9.2, "DD-PBE0": -9.5, "HISS": -11.1, "HSE06, relaxed": -9.2}, "range_in_decades": 2.5}}}]}], "note_on_the_runs": "A run of rough relaxations has up to four, with the time of all and the steps of the longest.", "run_times": ["rough r²SCAN relaxations of a search, in our DFT code, 6 runs (172 atoms): 479 to 1,747 s each on 4 vCPUs (AMD EPYC, Intel Xeon).", "rough r²SCAN bands, with their saddles and descents, in our DFT code, 42 runs (172 atoms): 370 to 3,282 s each on 4 vCPUs (AMD EPYC, Intel Xeon).", "r²SCAN saddle search and single point, in our DFT code (172 atoms): 336 s on 8 vCPUs (Intel Xeon).", "single points in HSE06, DD-PBE0, HISS, with the search for lower states, in our DFT code (172 atoms): 727 s on 16 vCPUs (AMD EPYC).", "HSE06 saddle search and single point, in our DFT code (172 atoms): 48 s on one H100.", "r²SCAN relaxation and single point, in our DFT code (172 atoms): 278 s on 8 vCPUs (Intel Xeon).", "single points in HSE06, DD-PBE0, HISS, with the search for lower states, in our DFT code (172 atoms): 67 s on one H100.", "HSE06 relaxation and single point, in our DFT code (172 atoms): 26 s on one H100.", "the whole cell's rough r²SCAN force constants, by finite differences, in our DFT code, 2 runs (172 atoms): 11,246 to 11,623 s each on 4 vCPUs (AMD EPYC)."]}